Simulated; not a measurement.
{"material": "P2₁/c HfO₂(10-1) on P2₁ Te₂O₅(001)", "family": "junctions of semiconductors and insulators", "design": {"substrate": "Te2O5", "film": "HfO2", "fit": 1}, "method": "One abrupt interface between two stoichiometric slabs in vacuum, at 0 K, with the film strained to the substrate. Indices are on the axes of each space group's standard setting. Each crystal was relaxed beforehand in r²SCAN+rVV10 in VASP. The learned potential PET-MAD ranked its faces and endings, and with D3 chose the arrangement, and but for magnetic metals and some other magnets set the film's thinning and inner displacements and each slab's far face, which DFT holds as they are. r²SCAN+rVV10 in our DFT code (PAW, 480 eV, dipole correction) relaxed up to 6 Å on each side of the interface, and the same atoms of each slab alone, for up to three pairs of endings. The values are those of the pair with the highest work of separation less the cost of its two cuts, which is the potential's less what the bare slabs gain in DFT. Band edges are those of the unstrained bulk crystals in HSE06, plus any spin–orbit shift from r²SCAN in VASP, lined up by the atoms' potentials in each slab's middle, and followed to the interface along any field there.", "check_against_measurements": {"summary": "The valence offsets were compared with published measurements on 103 pairs, whatever face was measured, and the conduction offsets on 40, many of them derived from measured gaps. They were 0.91 and 0.93 eV off (root mean square). Half of the valence offsets were within 0.38 eV, but 19 missed by over 1 eV, and the worst by 3.9 eV. Sorted afterwards, those with a face that is said to be made neutral by a partly filled plane, or with a warning of a field, did no better than predicting no change, and those with a gap of over 6 eV were about 1.2 eV off. The work and the dipole are unchecked. About a fifth of the library was added after this comparison: most of its magnets, ordered alloys and semimetals, every crystal of over 24 atoms, and those with Pr, Nd or a noble gas.", "properties": {"valence offset": {"bar": "missed, with a mean error in a change of 0.92 eV, against a bar of 0.35 and 1.76 for predicting no change", "least_change_taken_as_resolved": "0.95 eV"}, "conduction offset": {"bar": "missed, with a mean error in a change of 0.70 eV, against a bar of 0.35 and 1.42 for predicting no change", "least_change_taken_as_resolved": "0.95 eV"}}}, "warnings": ["Nothing tests how far the two crystals would react in time, or whether this interface could be grown. Other faces, endings or oxygen contents can give very different values."], "caution": "Some of these results are doubtful; see the notes after them.", "substrate": {"formula": "Te2O5", "space_group": "P2_1", "lattice_lengths_A": [5.371, 4.681, 7.903], "face": "(001)", "cells_in_the_ending": 1, "outer_planes_before_relaxing": "O, Te at 0.8 Å, O₂ at 2.1 Å, O₂ at 3.0 Å (the cut goes through a plane of O₂, and leaves it partly filled, with O)", "on_the_relaxed_bare_face": "each element's outermost atom lies at a depth of 0.0 Å for O and 0.8 Å for Te", "hse06_gap_eV": 3.33, "r2scan_rvv10_gap_without_spin_orbit_coupling_eV": 2.56, "spin_orbit_coupling_included": true, "bare_ionisation_energy_eV": 8.27, "bare_electron_affinity_eV": 4.94}, "film": {"formula": "HfO2", "space_group": "P2_1/c", "lattice_lengths_A": [5.093, 5.17, 5.267], "face": "(10-1)", "cells_in_the_ending": 1, "outer_planes_before_relaxing": "O, HfO at 0.7 Å, HfO at 1.1 Å, O₂ at 1.9 Å (the cut goes through a plane of O₂, and leaves it partly filled, with O)", "on_the_relaxed_bare_face": "each element's outermost atom lies at a depth of 0.0 Å for O and 0.8 Å for Hf", "note": "The lattice lengths are the unstrained crystal's, and the bare levels the strained film's.", "hse06_gap_eV": 5.67, "r2scan_rvv10_gap_without_spin_orbit_coupling_eV": 4.57, "spin_orbit_coupling_included": true, "bare_ionisation_energy_eV": 6.89, "bare_electron_affinity_eV": 1.22}, "fit": "2 cells of HfO₂(10-1) on 3 of Te₂O₅(001), with [010] along [100], in 75.4 Å² and 246 atoms; the film is strained by +4.8% and +3.9% in the plane and −4.4% along its normal", "values": {"valence_offset_eV": 0.03, "conduction_offset_eV": 2.36, "work_of_separation_J_per_m2": 1.29, "shortest_distance_across_A": 1.94, "interface_dipole_eV": -1.35, "alignment": "between types I and II, as the two valence edges are nearly level"}, "standard_errors": {}, "definitions": {"valence_offset_eV": "The film's valence edge less the substrate's.", "conduction_offset_eV": "The film's conduction edge less the substrate's.", "work_of_separation_J_per_m2": "The energy to part the interface into two relaxed slabs, with the film still strained.", "shortest_distance_across_A": "The shortest distance between an atom of the substrate and one of the film.", "interface_dipole_eV": "How far joining raises the film's levels against the substrate's, from where a common vacuum level puts them."}, "search": ["the learned potential PET-MAD, with D3's dispersion, relaxed 32 placings, and has a work of separation of 1.38 J/m² for this one", "Te₂O₅ ends, before relaxing and in one cell of its face, in O, Te at 0.8 Å, O₂ at 2.1 Å, O₂ at 3.0 Å (the cut goes through a plane of O₂, and leaves it partly filled, with O)", "HfO₂ ends, before relaxing and in one cell of its face, in O, HfO at 0.7 Å, HfO at 1.1 Å, O₂ at 1.9 Å (the cut goes through a plane of O₂, and leaves it partly filled, with O)"], "other_endings": [], "bonding": "shortest distance across 1.94 Å (O–Te, the film's atom first); contacts within 1.17 times their covalent radii and 0.7 Å of both atoms' shortest: O–Te 1.3 per nm² at 1.94 Å, Hf–O 4.0 per nm² at 2.07–2.18 Å", "structure": {"cell_A": [[0.0, 5.371, 0.0], [-14.042, 0.0, 0.0], [0.0, 0.0, 56.0]], "symbols": "O Te O O O O Te Te O O O O Te O O Te O O O O Te Te O O O O Te O O Te O O O O Te Te O O O O Te O O Te O O O O Te Te O O O O Te O O Te O O O O Te Te O O O O Te O O Te O O O O Te Te O O O O Te O O Te O O O O Te Te O O O O Te O O Te O O O O Te Te O O O O Te O O Te O O O O Te Te O O O O Te O O Hf O O Hf O O Hf O O Hf O O Hf O O Hf O O Hf O O Hf O O Hf O O Hf O O Hf O O Hf O O Hf O O Hf O O Hf O O Hf O O Hf O O Hf O O Hf O O Hf O O Hf O O Hf O O Hf O O Hf O O Hf O O Hf O O Hf O O Hf O O Hf O O Hf O O Hf O O Hf O O Hf O O Hf O O Hf O O Hf O O Hf O O Hf O O Hf O O Hf O", "substrate_atoms": 126, "positions_from_the_learned_potential_A": [[-7.6, 0.84, 6.92], [-9.09, 1.3, 7.81], [-8.41, 2.68, 9.03], [-8.94, 5.3, 9.19], [-6.36, 1.24, 10.01], [-6.29, 3.91, 10.04], [-7.53, 2.62, 10.72], [-5.21, 5.28, 10.87], [-8.63, 3.98, 11.54], [-8.69, 1.3, 11.56], [-6.57, 2.54, 12.38], [-6.04, 5.24, 12.56], [-7.01, 1.25, 13.74], [-5.37, 1.57, 14.57], [-7.71, 2.97, 14.67], [-9.35, 3.29, 15.51], [-8.38, 4.67, 16.69], [-8.92, 2.01, 16.87], [-6.3, 3.3, 17.67], [-6.31, 0.62, 17.71], [-7.53, 4.66, 18.34], [-5.19, 1.94, 18.53], [-8.65, 0.62, 19.16], [-8.64, 3.31, 19.2], [-6.58, 4.59, 20.0], [-6.04, 1.94, 20.19], [-7.01, 3.32, 21.37], [-5.37, 3.63, 22.2], [-7.71, 5.04, 22.3], [-9.35, 5.35, 23.14], [-8.43, 1.38, 24.36], [-8.96, 4.1, 24.56], [-6.37, 5.29, 25.28], [-6.26, 2.62, 25.29], [-7.51, 1.33, 26.0], [-5.21, 3.98, 26.18], [-8.47, 2.77, 26.89], [-8.69, 0.09, 26.96], [-6.34, 1.33, 27.54], [-5.95, 4.05, 27.89], [-6.49, 0.33, 29.17], [-4.78, 0.9, 29.86], [-2.92, 0.84, 6.92], [-4.41, 1.3, 7.81], [-3.73, 2.68, 9.03], [-4.26, 5.3, 9.19], [-1.68, 1.24, 10.01], [-1.61, 3.91, 10.04], [-2.85, 2.62, 10.72], [-0.53, 5.28, 10.87], [-3.95, 3.98, 11.54], [-4.0, 1.3, 11.56], [-1.89, 2.54, 12.38], [-1.36, 5.24, 12.56], [-2.33, 1.25, 13.74], [-0.69, 1.57, 14.57], [-3.03, 2.97, 14.67], [-4.67, 3.29, 15.51], [-3.7, 4.67, 16.69], [-4.24, 2.01, 16.87], [-1.62, 3.3, 17.67], [-1.63, 0.62, 17.71], [-2.85, 4.66, 18.34], [-0.5, 1.94, 18.53], [-3.97, 0.62, 19.16], [-3.96, 3.31, 19.2], [-1.9, 4.59, 20.0], [-1.36, 1.94, 20.19], [-2.33, 3.32, 21.37], [-0.69, 3.63, 22.2], [-3.03, 5.04, 22.3], [-4.67, 5.35, 23.14], [-3.72, 1.4, 24.3], [-4.23, 4.09, 24.52], [-1.75, 5.23, 25.26], [-1.54, 2.52, 25.31], [-2.9, 1.31, 25.97], [-0.56, 3.95, 26.09], [-3.88, 2.73, 26.79], [-3.98, 5.37, 26.86], [-1.94, 1.28, 27.65], [-1.37, 3.88, 27.84], [-2.18, 5.25, 28.95], [-0.57, 0.54, 29.66], [-12.28, 0.84, 6.92], [-13.77, 1.3, 7.81], [-13.09, 2.68, 9.03], [-13.62, 5.3, 9.19], [-11.04, 1.24, 10.01], [-10.97, 3.91, 10.04], [-12.21, 2.62, 10.72], [-9.89, 5.28, 10.87], [-13.31, 3.98, 11.54], [-13.37, 1.3, 11.56], [-11.25, 2.54, 12.38], [-10.72, 5.24, 12.56], [-11.69, 1.25, 13.74], [-10.05, 1.57, 14.57], [-12.39, 2.97, 14.67], [-14.03, 3.29, 15.51], [-13.06, 4.67, 16.69], [-13.6, 2.01, 16.87], [-10.98, 3.3, 17.67], [-10.99, 0.62, 17.71], [-12.21, 4.66, 18.34], [-9.87, 1.94, 18.53], [-13.33, 0.62, 19.16], [-13.32, 3.31, 19.2], [-11.26, 4.59, 20.0], [-10.72, 1.94, 20.19], [-11.69, 3.32, 21.37], [-10.05, 3.63, 22.2], [-12.39, 5.04, 22.3], [-14.03, 5.35, 23.14], [-13.0, 1.35, 24.38], [-13.58, 4.05, 24.48], [-11.11, 5.2, 25.5], [-10.84, 2.52, 25.58], [-12.23, 1.31, 26.1], [-9.81, 4.0, 26.3], [-13.27, 2.78, 26.83], [-13.58, 0.06, 26.8], [-11.61, 1.07, 27.92], [-10.61, 3.9, 28.05], [-12.22, 4.77, 28.82], [-11.55, 0.03, 30.41], [-8.74, 4.4, 49.08], [-13.92, 4.67, 48.26], [-11.96, 0.4, 48.57], [-12.3, 3.28, 48.27], [-10.5, 4.46, 48.12], [-7.62, 3.94, 46.63], [-0.12, 1.19, 47.59], [-12.06, 1.67, 46.9], [-10.0, 0.55, 46.74], [-10.3, 3.08, 46.6], [-8.38, 2.0, 46.2], [-13.29, 2.33, 45.41], [-12.2, 5.18, 45.76], [-10.25, 4.69, 44.89], [-8.2, 0.43, 44.8], [-8.73, 3.19, 44.48], [-13.62, 4.21, 44.57], [-11.6, 3.62, 43.81], [-10.41, 0.93, 43.68], [-8.4, 1.59, 43.03], [-13.35, 0.51, 42.9], [-13.86, 3.09, 42.71], [-11.79, 2.01, 42.57], [-9.78, 2.66, 41.92], [-8.58, 5.35, 41.79], [-13.59, 4.69, 41.15], [-11.52, 0.4, 41.02], [-12.04, 3.19, 40.82], [-9.97, 4.28, 40.69], [-7.95, 3.62, 40.04], [-13.78, 0.93, 39.91], [-11.77, 1.59, 39.26], [-9.7, 0.51, 39.13], [-10.21, 3.09, 38.93], [-8.14, 2.01, 38.8], [-13.15, 2.66, 38.15], [-11.95, 5.35, 38.02], [-9.94, 4.69, 37.37], [-7.87, 0.4, 37.24], [-8.39, 3.19, 37.04], [-13.34, 4.28, 36.91], [-11.32, 3.62, 36.27], [-10.13, 0.93, 36.14], [-8.11, 1.62, 35.47], [-13.05, 0.5, 35.38], [-13.56, 3.07, 35.17], [-11.48, 2.01, 35.0], [-9.46, 2.69, 34.37], [-8.22, 0.07, 34.18], [-13.27, 4.67, 33.63], [-11.26, 0.41, 33.46], [-11.74, 3.21, 33.26], [-9.69, 4.34, 33.02], [-0.57, 3.63, 32.48], [-13.51, 0.94, 32.45], [-11.45, 1.65, 31.67], [-9.4, 0.47, 31.7], [-9.9, 2.98, 31.48], [-8.06, 1.92, 31.62], [-12.9, 2.57, 30.56], [-1.72, 4.4, 49.08], [-6.9, 4.67, 48.26], [-4.94, 0.4, 48.57], [-5.27, 3.28, 48.27], [-3.48, 4.46, 48.12], [-0.6, 3.94, 46.63], [-7.14, 1.19, 47.59], [-5.04, 1.67, 46.9], [-2.98, 0.55, 46.74], [-3.28, 3.08, 46.6], [-1.36, 2.0, 46.2], [-6.27, 2.33, 45.41], [-5.18, 5.18, 45.76], [-3.23, 4.69, 44.89], [-1.18, 0.43, 44.8], [-1.71, 3.19, 44.48], [-6.6, 4.21, 44.57], [-4.58, 3.62, 43.81], [-3.38, 0.93, 43.68], [-1.37, 1.59, 43.03], [-6.33, 0.51, 42.9], [-6.84, 3.09, 42.71], [-4.77, 2.01, 42.57], [-2.76, 2.66, 41.92], [-1.56, 5.35, 41.79], [-6.57, 4.69, 41.15], [-4.5, 0.4, 41.02], [-5.02, 3.19, 40.82], [-2.95, 4.28, 40.69], [-0.93, 3.62, 40.04], [-6.76, 0.93, 39.91], [-4.74, 1.59, 39.26], [-2.68, 0.51, 39.13], [-3.19, 3.09, 38.93], [-1.12, 2.01, 38.8], [-6.13, 2.66, 38.15], [-4.93, 5.35, 38.02], [-2.91, 4.69, 37.37], [-0.85, 0.4, 37.24], [-1.37, 3.19, 37.04], [-6.32, 4.28, 36.91], [-4.3, 3.62, 36.27], [-3.1, 0.93, 36.14], [-1.09, 1.56, 35.46], [-5.99, 0.53, 35.35], [-6.52, 3.12, 35.13], [-4.44, 2.02, 34.99], [-2.46, 2.62, 34.34], [-1.27, 5.3, 34.26], [-6.23, 4.73, 33.58], [-4.15, 0.34, 33.46], [-4.67, 3.14, 33.12], [-2.54, 4.23, 32.97], [-7.59, 3.66, 32.5], [-6.31, 0.91, 32.21], [-4.16, 1.53, 31.74], [-2.42, 0.45, 31.57], [-2.71, 2.94, 31.29], [-0.64, 1.97, 31.26], [-7.39, 1.95, 29.81]], "relaxed_positions_A": [[-7.6, 0.84, 6.92], [-9.09, 1.3, 7.81], [-8.41, 2.68, 9.03], [-8.94, 5.3, 9.19], [-6.36, 1.24, 10.01], [-6.29, 3.91, 10.04], [-7.53, 2.62, 10.72], [-5.21, 5.28, 10.87], [-8.63, 3.98, 11.54], [-8.69, 1.3, 11.56], [-6.57, 2.54, 12.38], [-6.04, 5.24, 12.56], [-7.01, 1.25, 13.74], [-5.37, 1.57, 14.57], [-7.71, 2.97, 14.67], [-9.35, 3.29, 15.51], [-8.38, 4.67, 16.69], [-8.92, 2.01, 16.87], [-6.3, 3.3, 17.67], [-6.31, 0.62, 17.71], [-7.53, 4.66, 18.34], [-5.19, 1.94, 18.53], [-8.65, 0.62, 19.16], [-8.64, 3.31, 19.2], [-6.58, 4.59, 20.0], [-6.04, 1.94, 20.19], [-7.01, 3.32, 21.37], [-5.37, 3.63, 22.2], [-7.71, 5.04, 22.3], [-9.35, 5.35, 23.14], [-8.42, 1.37, 24.33], [-8.97, 4.09, 24.54], [-6.35, 5.3, 25.24], [-6.3, 2.64, 25.25], [-7.5, 1.33, 25.96], [-5.22, 3.97, 26.15], [-8.5, 2.73, 26.84], [-8.66, 0.07, 26.9], [-6.35, 1.33, 27.48], [-5.97, 4.07, 27.83], [-6.45, 0.4, 29.13], [-4.72, 0.99, 29.72], [-2.92, 0.84, 6.92], [-4.41, 1.3, 7.81], [-3.73, 2.68, 9.03], [-4.26, 5.3, 9.19], [-1.68, 1.24, 10.01], [-1.61, 3.91, 10.04], [-2.85, 2.62, 10.72], [-0.53, 5.28, 10.87], [-3.95, 3.98, 11.54], [-4.0, 1.3, 11.56], [-1.89, 2.54, 12.38], [-1.36, 5.24, 12.56], [-2.33, 1.25, 13.74], [-0.69, 1.57, 14.57], [-3.03, 2.97, 14.67], [-4.67, 3.29, 15.51], [-3.7, 4.67, 16.69], [-4.24, 2.01, 16.87], [-1.62, 3.3, 17.67], [-1.63, 0.62, 17.71], [-2.85, 4.66, 18.34], [-0.5, 1.94, 18.53], [-3.97, 0.62, 19.16], [-3.96, 3.31, 19.2], [-1.9, 4.59, 20.0], [-1.36, 1.94, 20.19], [-2.33, 3.32, 21.37], [-0.69, 3.63, 22.2], [-3.03, 5.04, 22.3], [-4.67, 5.35, 23.14], [-3.7, 1.37, 24.29], [-4.24, 4.08, 24.49], [-1.73, 5.24, 25.27], [-1.57, 2.53, 25.31], [-2.9, 1.3, 25.97], [-0.55, 3.94, 26.08], [-3.92, 2.7, 26.75], [-3.98, 5.34, 26.82], [-1.98, 1.28, 27.66], [-1.35, 3.88, 27.81], [-2.13, 5.25, 28.97], [-0.48, 0.54, 29.57], [-12.28, 0.84, 6.92], [-13.77, 1.3, 7.81], [-13.09, 2.68, 9.03], [-13.62, 5.3, 9.19], [-11.04, 1.24, 10.01], [-10.97, 3.91, 10.04], [-12.21, 2.62, 10.72], [-9.89, 5.28, 10.87], [-13.31, 3.98, 11.54], [-13.37, 1.3, 11.56], [-11.25, 2.54, 12.38], [-10.72, 5.24, 12.56], [-11.69, 1.25, 13.74], [-10.05, 1.57, 14.57], [-12.39, 2.97, 14.67], [-14.03, 3.29, 15.51], [-13.06, 4.67, 16.69], [-13.6, 2.01, 16.87], [-10.98, 3.3, 17.67], [-10.99, 0.62, 17.71], [-12.21, 4.66, 18.34], [-9.87, 1.94, 18.53], [-13.33, 0.62, 19.16], [-13.32, 3.31, 19.2], [-11.26, 4.59, 20.0], [-10.72, 1.94, 20.19], [-11.69, 3.32, 21.37], [-10.05, 3.63, 22.2], [-12.39, 5.04, 22.3], [-14.03, 5.35, 23.14], [-12.99, 1.33, 24.37], [-13.61, 4.03, 24.45], [-11.08, 5.21, 25.48], [-10.87, 2.53, 25.56], [-12.22, 1.3, 26.08], [-9.81, 3.99, 26.28], [-13.28, 2.76, 26.8], [-13.57, 0.04, 26.75], [-11.6, 1.05, 27.89], [-10.58, 3.9, 28.02], [-12.22, 4.74, 28.81], [-11.58, 0.04, 30.38], [-8.67, 4.53, 48.89], [-13.84, 4.8, 48.07], [-11.89, 0.53, 48.38], [-12.22, 3.41, 48.07], [-10.43, 4.6, 47.93], [-7.54, 4.08, 46.44], [-0.04, 1.32, 47.39], [-11.98, 1.81, 46.71], [-9.93, 0.68, 46.55], [-10.23, 3.21, 46.41], [-8.3, 2.14, 46.01], [-13.21, 2.46, 45.22], [-12.13, 5.31, 45.57], [-10.17, 4.83, 44.69], [-8.13, 0.57, 44.61], [-8.65, 3.32, 44.29], [-13.55, 4.34, 44.38], [-11.53, 3.75, 43.62], [-10.33, 1.07, 43.49], [-8.32, 1.72, 42.84], [-13.27, 0.64, 42.71], [-13.78, 3.22, 42.51], [-11.71, 2.14, 42.38], [-9.7, 2.79, 41.73], [-8.51, 5.48, 41.6], [-13.51, 4.82, 40.95], [-11.44, 0.53, 40.82], [-11.96, 3.32, 40.62], [-9.89, 4.41, 40.49], [-7.88, 3.75, 39.85], [-13.7, 1.07, 39.72], [-11.69, 1.72, 39.06], [-9.62, 0.64, 38.93], [-10.13, 3.22, 38.74], [-8.06, 2.14, 38.61], [-13.07, 2.79, 37.95], [-11.88, 5.48, 37.83], [-9.86, 4.82, 37.18], [-7.79, 0.53, 37.05], [-8.31, 3.32, 36.85], [-13.26, 4.41, 36.72], [-11.25, 3.75, 36.07], [-10.05, 1.07, 35.94], [-8.02, 1.75, 35.29], [-12.98, 0.65, 35.19], [-13.49, 3.22, 34.96], [-11.41, 2.14, 34.83], [-9.37, 2.81, 34.16], [-8.15, 0.24, 33.95], [-13.18, 4.8, 33.44], [-11.2, 0.53, 33.29], [-11.66, 3.33, 33.07], [-9.63, 4.47, 32.84], [-0.47, 3.8, 32.25], [-13.44, 1.14, 32.32], [-11.36, 1.77, 31.51], [-9.38, 0.61, 31.5], [-9.82, 3.11, 31.3], [-8.0, 2.03, 31.53], [-12.79, 2.67, 30.33], [-1.65, 4.53, 48.89], [-6.82, 4.8, 48.07], [-4.87, 0.53, 48.38], [-5.2, 3.41, 48.07], [-3.4, 4.6, 47.93], [-0.52, 4.08, 46.44], [-7.06, 1.32, 47.39], [-4.96, 1.81, 46.71], [-2.91, 0.68, 46.55], [-3.21, 3.21, 46.41], [-1.28, 2.14, 46.01], [-6.19, 2.46, 45.22], [-5.11, 5.31, 45.57], [-3.15, 4.83, 44.69], [-1.1, 0.57, 44.61], [-1.63, 3.32, 44.29], [-6.53, 4.34, 44.38], [-4.5, 3.75, 43.62], [-3.31, 1.07, 43.49], [-1.3, 1.72, 42.84], [-6.25, 0.64, 42.71], [-6.76, 3.22, 42.51], [-4.69, 2.14, 42.38], [-2.68, 2.79, 41.73], [-1.48, 5.48, 41.6], [-6.49, 4.82, 40.95], [-4.42, 0.53, 40.82], [-4.94, 3.32, 40.62], [-2.87, 4.41, 40.49], [-0.85, 3.75, 39.85], [-6.68, 1.07, 39.72], [-4.67, 1.72, 39.06], [-2.6, 0.64, 38.93], [-3.11, 3.22, 38.74], [-1.04, 2.14, 38.61], [-6.05, 2.79, 37.95], [-4.85, 5.48, 37.83], [-2.84, 4.82, 37.18], [-0.77, 0.53, 37.05], [-1.29, 3.32, 36.85], [-6.24, 4.41, 36.72], [-4.22, 3.75, 36.07], [-3.03, 1.07, 35.94], [-1.0, 1.69, 35.27], [-5.92, 0.67, 35.15], [-6.45, 3.25, 34.93], [-4.36, 2.15, 34.82], [-2.37, 2.73, 34.12], [-1.19, 5.42, 34.08], [-6.14, 4.85, 33.4], [-4.06, 0.46, 33.27], [-4.59, 3.27, 32.93], [-2.46, 4.36, 32.81], [-7.5, 3.81, 32.3], [-6.21, 1.04, 32.04], [-4.09, 1.67, 31.57], [-2.35, 0.58, 31.36], [-2.62, 3.07, 31.1], [-0.54, 2.11, 31.08], [-7.34, 2.03, 29.71]], "largest_force_eV_per_A": 0.02}, "notes_on_the_results": {"warnings": ["Te₂O₅'s bare levels, and so the dipole, are those of its partly filled plane, and may be far from a real surface's. So may the line-up, where the crystals hardly bond.", "In the slab of HfO₂, the elements' potentials have shifted from the bulk's by amounts that differ by 0.32 eV, and their mean places its edges.", "HfO₂'s bare levels, and so the dipole, are those of its partly filled plane, and may be far from a real surface's. So may the line-up, where the crystals hardly bond.", "The joined cell has rearranged, moving an atom of O in Te₂O₅ by 1.7 Å and an atom of O in HfO₂ by 1.9 Å, and another search could end elsewhere.", "The crystals have begun to react or mix, and the values include that. These atoms have lost at least half of their shortest bonds to their own crystal, and are bonded to the other: 1 O of HfO₂ (from Hf to Te)."]}, "run_times": ["structure search with the learned potential PET-MAD and D3 (246 atoms): 859 s on 16 vCPUs (AMD EPYC).", "r²SCAN+rVV10 potentials and edges of a bulk crystal in our DFT code, 2 runs (12 to 14 atoms): 13 s each on 16 vCPUs (AMD EPYC).", "HSE06 band edges of a bulk crystal in our DFT code, 2 runs (12 to 14 atoms): 9 to 17 s each on 16 vCPUs (AMD EPYC).", "r²SCAN+rVV10 relaxation of a slab in our DFT code, 4 runs (120 to 246 atoms): 221 to 3,988 s each on 16 vCPUs (AMD EPYC).", "r²SCAN+rVV10 single point of a slab in our DFT code, 3 runs (120 to 246 atoms): 63 to 530 s each on 16 vCPUs (AMD EPYC)."]}